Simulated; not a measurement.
{"material": "amorphous Si₄₈Sr₂₉Ta₂₃ oxynitride with 32% N", "family": "silicate, aluminate and oxynitride glasses", "design": {"Al": 0, "Mg": 0, "Sr": 29, "La": 0, "Y": 0, "Sc": 0, "Ta": 23, "Ti": 0, "nitrogen": 32}, "nominal_atomic_percent": {"Si": 18.65, "Sr": 11.27, "Ta": 8.94, "O": 41.58, "N": 19.56}, "method": "One small cell of this glass, which a learned potential quenched from the melt. r²SCAN in the DFT code relaxed the atoms without spin, in a cell whose volume the potential had set, and HSE06 was run on the result. A gap lies between a cell's highest filled and lowest empty levels at Γ, so tail and defect states count. The formation energy is from the elements' crystals and O₂ and N₂ molecules, with no correction. The quench is many orders of magnitude faster than any real melt's, and the glass has no hydrogen or pores, so a deposited film may be denser or lighter. This composition may crystallise, unmix or lose nitrogen when it is really melted.", "check_against_measurements": "None of these values has been checked against measurements.", "atoms_in_the_cell": {"N": 15, "O": 32, "Si": 14, "Sr": 9, "Ta": 7}, "shows_crystalline_order": false, "formation_energy_ev_per_atom": -2.418, "r2scan_gap_ev": 3.196, "hse06_gap_ev": 4.159, "relaxation": {"converged": true, "steps": 7, "energy_change_ev": -0.276, "largest_force_left_ev_per_angstrom": 0.049}, "structure_from_the_learned_potential": {"cubic_cell_side_angstrom": 10.423, "positions_angstrom": {"N": [[9.699, 3.366, 9.813], [4.294, 1.192, 5.02], [2.663, 9.217, 5.676], [0.79, 3.227, 7.25], [0.211, 7.559, 0.112], [1.527, 0.421, 7.62], [6.385, 7.245, 7.295], [7.958, 9.727, 6.191], [1.201, 4.057, 4.36], [0.603, 8.158, 7.226], [5.689, 8.479, 10.096], [7.432, 2.687, 1.513], [1.437, 1.366, 5.078], [3.037, 2.846, 3.119], [3.385, 5.772, 3.419]], "O": [[0.841, 5.733, 6.385], [0.201, 1.928, 2.723], [5.623, 1.28, 10.252], [5.963, 6.038, 2.207], [5.917, 4.567, 6.698], [9.557, 1.356, 6.387], [5.602, 3.144, 4.053], [3.642, 3.963, 5.589], [7.859, 1.035, 8.464], [2.936, 8.643, 8.424], [0.971, 7.452, 4.409], [7.074, 4.832, 9.951], [1.9, 8.046, 2.072], [9.192, 4.228, 5.611], [4.037, 6.587, 6.745], [9.877, 9.216, 2.047], [8.125, 8.896, 8.965], [8.958, 5.339, 1.863], [1.339, 10.112, 0.387], [2.702, 10.161, 3.405], [5.889, 6.202, 4.746], [9.085, 7.229, 5.639], [1.109, 5.215, 9.098], [7.013, 2.01, 6.26], [5.265, 9.9, 8.026], [4.223, 6.186, 9.433], [4.463, 2.444, 7.792], [7.389, 0.002, 0.963], [5.264, 1.161, 2.361], [4.58, 8.054, 3.465], [9.02, 6.424, 8.282], [2.066, 2.934, 9.69]], "Si": [[0.765, 1.55, 6.69], [4.526, 2.031, 3.514], [6.46, 1.332, 1.255], [4.964, 6.456, 3.392], [0.758, 3.565, 9.032], [1.952, 9.269, 7.252], [0.269, 7.181, 5.848], [0.338, 4.244, 5.863], [5.532, 6.135, 6.341], [2.95, 4.302, 4.159], [1.374, 2.43, 3.678], [2.829, 0.338, 4.956], [8.046, 0.841, 6.849], [0.766, 8.824, 1.135]], "Sr": [[4.915, 4.587, 0.63], [9.77, 1.008, 0.563], [0.897, 5.834, 2.21], [3.204, 4.594, 7.869], [7.582, 4.499, 3.846], [7.857, 7.768, 0.963], [8.035, 3.99, 7.751], [3.189, 0.778, 9.504], [9.743, 10.257, 4.197]], "Ta": [[8.092, 8.096, 7.182], [4.724, 7.779, 8.577], [8.361, 4.069, 0.596], [2.733, 8.29, 3.828], [6.522, 10.102, 9.377], [0.283, 6.896, 8.812], [5.159, 2.649, 6.133]]}}, "structure_relaxed_by_dft": {"cubic_cell_side_angstrom": 10.423, "positions_angstrom": {"N": [[9.693, 3.356, 9.812], [4.3, 1.216, 4.962], [2.693, 9.226, 5.713], [0.774, 3.212, 7.246], [0.25, 7.523, 0.136], [1.491, 0.417, 7.679], [6.402, 7.236, 7.339], [7.907, 9.741, 6.209], [1.179, 4.061, 4.376], [0.618, 8.151, 7.261], [5.774, 8.45, 10.034], [7.352, 2.74, 1.48], [1.45, 1.355, 5.084], [2.988, 2.872, 3.117], [3.368, 5.81, 3.487]], "O": [[0.831, 5.722, 6.438], [0.163, 1.905, 2.753], [5.589, 1.288, 10.197], [5.945, 6.047, 2.216], [5.923, 4.567, 6.665], [9.56, 1.335, 6.353], [5.543, 3.212, 3.966], [3.615, 3.932, 5.597], [7.863, 1.056, 8.449], [2.95, 8.668, 8.465], [0.974, 7.483, 4.471], [7.131, 4.923, 9.979], [1.901, 8.027, 2.122], [9.174, 4.254, 5.626], [4.054, 6.6, 6.723], [9.861, 9.169, 2.04], [8.166, 8.936, 8.927], [8.986, 5.306, 1.893], [1.351, 10.088, 0.438], [2.684, 10.123, 3.41], [5.914, 6.219, 4.743], [9.102, 7.232, 5.697], [1.154, 5.178, 9.114], [7.027, 2.034, 6.225], [5.291, 9.929, 7.976], [4.218, 6.188, 9.427], [4.424, 2.409, 7.706], [7.387, 0.045, 0.945], [5.195, 1.199, 2.281], [4.591, 8.07, 3.49], [9.05, 6.423, 8.384], [2.055, 2.887, 9.693]], "Si": [[0.763, 1.531, 6.701], [4.507, 2.064, 3.463], [6.427, 1.343, 1.205], [4.963, 6.472, 3.412], [0.759, 3.539, 9.032], [1.953, 9.276, 7.284], [0.283, 7.169, 5.894], [0.318, 4.253, 5.882], [5.547, 6.147, 6.336], [2.931, 4.314, 4.182], [1.339, 2.431, 3.691], [2.845, 0.33, 4.964], [8.045, 0.868, 6.842], [0.769, 8.8, 1.163]], "Sr": [[4.973, 4.605, 0.632], [9.762, 0.962, 0.522], [0.935, 5.767, 2.122], [3.213, 4.606, 7.847], [7.579, 4.471, 3.845], [7.887, 7.669, 0.82], [8.031, 4.028, 7.762], [3.146, 0.737, 9.564], [9.743, 10.214, 4.191]], "Ta": [[8.106, 8.139, 7.186], [4.738, 7.779, 8.578], [8.379, 4.074, 0.6], [2.738, 8.264, 3.864], [6.508, 10.125, 9.323], [0.332, 6.876, 8.835], [5.156, 2.653, 6.091]]}}, "run_times": ["a learned potential's quench at 7 K/ps in LAMMPS, 4 melts to a run, 4 runs (399 to 401 atoms): 3,568 to 4,222 s each on 4 vCPUs (AMD EPYC).", "a learned potential's quench of 6 small cells in LAMMPS (77 atoms): 264 s on 4 vCPUs (AMD EPYC).", "r²SCAN relaxation, 6 runs (77 to 82 atoms): 49 to 181 s each on 16 vCPUs (AMD EPYC, Intel Xeon).", "r²SCAN single point, 6 runs (77 to 82 atoms): 7 to 11 s each on 16 vCPUs (AMD EPYC).", "HSE06 single point, 6 runs (77 to 82 atoms): 13 to 23 s each on 16 vCPUs (AMD EPYC)."]}